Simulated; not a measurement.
{"formula": "Y3AgSiS7", "space_group": "P6_3", "property": "orbital make-up of the electronic states", "method": {"name": "r²SCAN, with Löwdin's projections of the states", "program": "our DFT code", "known_error": "In our tests on 61 crystals, our DFT code and VASP agreed within 0.05 eV on a centre and 1 point on a share nine times in ten, but another choice of orbitals often changes a share by 10 to 60% of itself, and typically moves a centre by 0.1 eV, or by 0.3 for an early metal's d and 0.7 for a metal's p."}, "notes": ["Our DFT code projects the states on free atoms' orbitals, made orthogonal by Löwdin's method, and our own script averages over energy, so counts and shares are approximate.", "A shell's centre is the mean energy of the middle 80% of its filled states, over all its element's atoms, and its marks are the means around their 10% and 90% points. Its count includes its share of the bonds, so a formally empty shell has one too.", "Energies are from the valence-band top, and states are counted down to −12 eV, or −17 for Y 4d, Si 3p and S 3p. A shell may have gaps between its marks, so its centre is a mean and needn't be a level. Weight in a distant band can pull a mark far out, and the centre too.", "The shares of the highest filled and the lowest empty state are means over any states that are degenerate with them. Those within 0.3 eV can differ, since a flatter band nearby can outweigh that state.", "The rest of the states lies in shells that aren't named, such as most elements' outer s, or in no orbital, as between the atoms. Most metals' empty p shells aren't projected on, so their neighbours' counts and shares take in part of that weight.", "The d shell of Y is wide enough to take in part of the neighbours' states, so its weight in the filled states can be too high.", "The remaining notes are on the crystal's structure and ground state.", "r²SCAN puts Cu's and Ag's filled d levels too high, so such a compound's gap is typically 0.6 to 1.1 eV too narrow, and can close."], "structure": {"cell": {"a": 10.05, "c": 5.665}, "sites": [["Ag", "2a", 0, 0, 0], ["Y", "6c", 0.1284, 0.361, 0.431], ["Si", "2b", "1/3", "2/3", 0.8389], ["S", "2b", "1/3", "2/3", 0.2097], ["S", "6c", 0.0994, 0.2731, 0.9568], ["S", "6c", 0.1106, 0.5865, 0.689]], "relaxed_in": "r²SCAN", "starting_structure": "a guess, made by putting other elements into another crystal's structure, and relaxing or resizing it with learned potentials"}, "values": {"filled_shells": {"Ag 4d": {"electrons_per_atom": 9.7, "centre_eV": -3.92, "lower_mark_eV": -4.9, "upper_mark_eV": -1.5}, "Y 4d": {"electrons_per_atom": 1.7, "centre_eV": null, "lower_mark_eV": null, "upper_mark_eV": -0.9}, "Si 3p": {"electrons_per_atom": 2.2, "centre_eV": null, "lower_mark_eV": null, "upper_mark_eV": -2.8}, "S 3p": {"electrons_per_atom": 4.7, "centre_eV": -2.5, "lower_mark_eV": -4.9, "upper_mark_eV": -0.7}}, "shares_within_0.3_eV_of_the_valence_band_top_percent": {"S 3p": 79, "Ag 4d": 11, "Y 4d": 7, "the rest": 3}, "shares_within_0.3_eV_of_the_conduction_band_bottom_percent": {"Y 4d": 81, "S 3p": 6, "Si 3p": 2, "the rest": 11}, "shares_of_the_highest_filled_state_percent": {"S 3p": 82, "Ag 4d": 11, "Y 4d": 4, "the rest": 3}, "shares_of_the_lowest_empty_state_percent": {"Y 4d": 82, "S 3p": 4, "Si 3p": 3, "the rest": 11}}, "ground_state": {"method": "r²SCAN", "program": "our DFT code", "energy_above_hull_meV_per_atom": 11, "magnetic_order": "none"}, "notes_on_the_results": {"notes": ["Part of Y 4d lies far down, among the s bands, which pull its lower mark down to −11.6 eV, and can pull its centre too, which comes out at −3.47 eV, so neither is given as a value.", "Part of Si 3p lies far down, among the s bands, which pull its lower mark down to −12.8 eV, and can pull its centre too, which comes out at −7.15 eV, so neither is given as a value."]}, "run_times": {"this_property": ["Our DFT code, r²SCAN single point with density of states (24 atoms, 45 k-points, 490-point k-mesh for the density of states): 50 s on 16 vCPUs (AMD EPYC)."]}}